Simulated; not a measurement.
{"material": "Fm-3m LaMg₃(110) on Ia-3 In₂O₃(110)", "family": "metals on semiconductors and insulators", "design": {"substrate": "In2O3", "film": "LaMg3", "fit": 1}, "method": "One abrupt interface between two stoichiometric slabs in vacuum, at 0 K, with the film strained to the substrate. Indices are on the axes of each space group's standard setting. Each crystal was relaxed beforehand in r²SCAN+rVV10 in VASP. The learned potential PET-MAD ranked its faces and endings, and with D3 chose the arrangement, and but for magnetic metals and some other magnets set the film's thinning and inner displacements and each slab's far face, which DFT holds as they are. r²SCAN+rVV10 in our DFT code (PAW, 480 eV, dipole correction) relaxed up to 6 Å on each side of the interface, and the same atoms of each slab alone, for up to three pairs of endings. The values are those of the pair with the highest work of separation less the cost of its two cuts, which is the potential's less what the bare slabs gain in DFT. Band edges are those of the unstrained bulk crystals in HSE06, plus any spin–orbit shift from r²SCAN in VASP, lined up by the atoms' potentials in each slab's middle, and followed to the interface along any field there.", "check_against_measurements": {"summary": "The barriers were compared with published measurements on 249 pairs, whatever face was measured and with a pair's two barriers related by its measured gap, and were 0.45 eV off for electrons and 0.53 for holes (root mean square), with the largest misses on wide gaps. Their differences between two substrates under one metal beat predicting none, though for electrons only narrowly without the gaps of over 5 eV, but those between two metals on one substrate didn't: they were 0.44 eV off against 0.38, though 70% of those measured at 0.2 eV or more had the right sign. The works were compared with those of 62 pairs, mostly from liquid drops on ceramics or glass and then raised by 28% (the median by which the solid metals' calculated surface energies exceed their liquids' measured surface tensions), and were 0.76 J/m² too high on average, most of all on nitrides, SiC and diamond, and their differences were worse than predicting none (1.04 against 0.54 J/m²). The dipole is unchecked. Where two metals' barriers were calculated to differ by 0.65 eV or more, the measured difference was typically a third of that, so a ranking of metals is the calculation's, and may not hold in real contacts. The 25 electron barriers that were calculated at 0.6 eV or less, with 1.5 eV or more for holes, were 0.5 eV too low on average. About a fifth of the library was added after this comparison: most of its magnets, ordered alloys and semimetals, every crystal of over 24 atoms, and those with Pr, Nd or a noble gas. Eleven electron barriers with those metals, seven of them Cr's, were then 0.77 eV off, or 0.43 without Cr on BN, which was 2.2 eV too low. Three more were stopped unfinished.", "properties": {"electron barrier": {"bar": "missed, with an error in a change of substrate of 0.63 eV, against a bar of 0.40 and 1.31 for predicting no change", "least_change_taken_as_resolved": "0.65 eV"}, "hole barrier": {"bar": "missed, with an error in a change of substrate of 0.80 eV, against a bar of 0.40 and 1.71 for predicting no change", "least_change_taken_as_resolved": "0.8 eV"}}, "failed": {"a barrier's change between two metals on one substrate": "an error of 0.44 eV, against a bar of 0.40 and 0.38 for predicting no change", "work of separation": "an error in a change of 1.04 J/m², against a bar of 0.45 and 0.54 for predicting no change"}}, "known_limit": "Against measurements of liquid metals on crystals with a gap, this method's works of separation did worse than predicting no change. They are those of ideal, clean faces, and can be many times the measured ones, above all on diamond, SiC and nitrides.", "warnings": ["Only those faces of In₂O₃ that have small cells were tried, so it may have one of lower energy.", "Nothing tests how far the two crystals would react in time, or whether this interface could be grown. Other faces, endings or oxygen contents can give very different values."], "caution": "Some of these results are doubtful; see the notes after them.", "substrate": {"formula": "In2O3", "space_group": "Ia-3", "lattice_lengths_A": [10.15, 10.15, 10.15], "face": "(110)", "cells_in_the_ending": 1, "outer_planes_before_relaxing": "InO₃, In₃O₂ at 0.4 Å, O at 0.6 Å, In₃O₃ at 2.0 Å", "on_the_relaxed_bare_face": "each element's outermost atom lies at a depth of 0.0 Å for O and 0.3 Å for In", "hse06_gap_eV": 2.6, "r2scan_rvv10_gap_without_spin_orbit_coupling_eV": 1.61, "spin_orbit_coupling_included": true, "bare_ionisation_energy_eV": 7.15, "bare_electron_affinity_eV": 4.54}, "film": {"formula": "LaMg3", "space_group": "Fm-3m", "lattice_lengths_A": [7.47, 7.47, 7.47], "face": "(110)", "cells_in_the_ending": 1, "outer_planes_before_relaxing": "LaMg₃, LaMg₃ at 2.6 Å", "on_the_relaxed_bare_face": "each element's outermost atom lies at a depth of 0.0 Å for Mg and 0.2 Å for La", "note": "The lattice lengths are the unstrained crystal's, and the bare levels the strained film's.", "bare_work_function_eV": 3.71}, "fit": "2 cells of LaMg₃(110) on 1 of In₂O₃(110), with [1-12] along [1-1-1], in 72.9 Å² and 160 atoms; the film is strained by −3.9% and −3.9% in the plane and +2.2% along its normal", "values": {"electron_barrier_eV": -0.63, "hole_barrier_eV": 3.24, "work_of_separation_J_per_m2": 3.04, "shortest_distance_across_A": 1.96, "interface_dipole_eV": -0.2}, "standard_errors": {"electron_barrier_eV": 0.63, "hole_barrier_eV": 0.63, "interface_dipole_eV": 0.63}, "definitions": {"electron_barrier_eV": "The substrate's conduction edge less the Fermi level.", "hole_barrier_eV": "The Fermi level less the substrate's valence edge.", "work_of_separation_J_per_m2": "The energy to part the interface into two relaxed slabs, with the film still strained.", "shortest_distance_across_A": "The shortest distance between an atom of the substrate and one of the film.", "interface_dipole_eV": "How far joining raises the film's levels against the substrate's, from where a common vacuum level puts them.", "standard_errors": "Rough allowances for tied endings, a field in a slab, charge in r²SCAN's bands or a semimetal's gap on the k-mesh. They aren't statistical, and leave out the method's own error."}, "search": ["the learned potential PET-MAD, with D3's dispersion, relaxed 32 placings of 2 pairs of endings, and has a work of separation of 2.90 J/m² for this one", "In₂O₃ ends, before relaxing and in one cell of its face, in InO₃, In₃O₂ at 0.4 Å, O at 0.6 Å, In₃O₃ at 2.0 Å", "LaMg₃ ends, before relaxing and in one cell of its face, in LaMg₃, LaMg₃ at 2.6 Å"], "other_endings": [], "bonding": "shortest distance across 1.96 Å (Mg–O, the film's atom first); contacts within 1.17 times their covalent radii and 0.7 Å of both atoms' shortest: Mg–O 9.6 per nm² at 1.96–2.05 Å, La–O 8.2 per nm² at 2.13–2.62 Å, Mg–In 1.4 per nm² at 3.02 Å", "structure": {"cell_A": [[8.79, 0.0, 0.0], [-2.93, 8.288, 0.0], [0.0, 0.0, 48.0]], "symbols": "In O O O In In O O O In O O In O In In O In O O In O O O In In O O O In O O In O In In O In O O In O O O In In O O O In O O In O In In O In O O In O O O In In O O O In O O In O In In O In O O In O O O In In O O O In O O In O In In O In O O In O O O In In O O O In O O In O In In O In O O La Mg Mg Mg La Mg Mg Mg La Mg Mg Mg La Mg Mg Mg La Mg Mg Mg La Mg Mg Mg La Mg Mg Mg La Mg Mg Mg La Mg Mg Mg La Mg Mg Mg", "substrate_atoms": 120, "positions_from_the_learned_potential_A": [[4.8, 3.09, 7.4], [0.32, 7.02, 7.17], [0.9, 1.31, 7.18], [5.42, 1.06, 7.28], [7.55, 1.3, 7.48], [1.69, 5.52, 7.45], [5.0, 7.52, 7.47], [6.85, 3.38, 7.43], [3.66, 4.84, 7.35], [-1.68, 7.5, 7.62], [0.86, 4.15, 8.76], [3.6, 2.32, 8.92], [4.21, 0.16, 8.8], [6.55, 5.87, 9.05], [1.47, 2.08, 9.1], [4.42, 6.23, 9.04], [2.29, 6.6, 9.19], [-1.25, 4.02, 9.35], [-0.66, 1.9, 9.48], [2.13, 0.01, 9.45], [1.68, 5.04, 10.68], [5.02, 7.53, 10.74], [5.0, 0.76, 10.74], [3.89, 4.95, 10.76], [4.2, 2.84, 10.95], [-1.66, 6.98, 10.91], [6.28, 3.26, 11.01], [1.97, 2.92, 11.07], [-0.42, 5.16, 11.06], [7.11, 1.17, 11.17], [-0.69, 8.17, 12.37], [1.97, 6.18, 12.44], [4.2, 6.35, 12.46], [-0.43, 2.22, 12.63], [-1.47, 4.14, 12.7], [4.4, 0.0, 12.7], [6.29, 6.06, 12.76], [1.66, 1.93, 12.94], [3.89, 2.11, 12.96], [6.55, 0.11, 13.02], [-1.27, 7.11, 14.25], [6.29, 3.13, 14.33], [3.89, 5.39, 14.33], [-0.43, 5.05, 14.39], [1.66, 5.46, 14.49], [7.52, 1.31, 14.49], [1.97, 3.35, 14.59], [0.85, 7.53, 14.65], [0.85, 0.76, 14.65], [4.2, 3.25, 14.73], [3.78, 8.29, 15.96], [-2.24, 6.44, 16.02], [7.13, 4.28, 16.04], [3.62, 1.74, 16.22], [4.4, 6.22, 16.28], [1.47, 2.07, 16.28], [-0.69, 2.41, 16.35], [1.66, 8.15, 16.52], [2.24, 5.99, 16.54], [5.01, 4.15, 16.61], [7.52, 0.9, 17.84], [2.08, 3.39, 17.92], [-0.85, 4.9, 17.92], [0.96, 0.79, 17.98], [-1.66, 6.97, 18.08], [4.2, 2.83, 18.08], [0.43, 7.38, 18.18], [4.9, 7.04, 18.24], [5.43, 1.02, 18.24], [1.27, 5.32, 18.32], [5.17, 4.03, 19.55], [7.83, 2.04, 19.61], [1.27, 2.21, 19.63], [2.5, 6.37, 19.81], [4.4, 0.0, 19.87], [-1.47, 4.14, 19.87], [3.36, 1.92, 19.94], [4.59, 6.08, 20.11], [-1.97, 6.25, 20.13], [0.69, 4.26, 20.2], [4.59, 2.97, 21.43], [0.43, 7.27, 21.5], [0.96, 1.24, 21.51], [5.43, 0.9, 21.57], [7.52, 1.31, 21.67], [1.66, 5.46, 21.67], [4.9, 7.49, 21.77], [6.71, 3.39, 21.83], [3.78, 4.9, 21.83], [-1.66, 7.39, 21.91], [0.78, 4.23, 23.27], [3.61, 2.28, 23.21], [4.21, 0.12, 23.16], [6.55, 5.89, 23.46], [1.48, 2.13, 23.43], [4.36, 6.2, 23.47], [2.22, 6.54, 23.57], [-1.3, 4.01, 23.67], [-0.63, 1.83, 23.67], [2.1, 0.05, 23.77], [1.59, 5.1, 25.13], [5.02, 7.37, 25.32], [5.14, 0.74, 25.03], [3.81, 4.9, 25.13], [4.21, 2.85, 25.15], [-1.66, 7.08, 25.19], [6.36, 3.17, 25.26], [1.9, 2.91, 25.46], [-0.56, 5.32, 25.86], [7.22, 1.06, 25.3], [-0.59, 8.2, 26.75], [1.93, 6.3, 26.91], [4.19, 5.86, 27.09], [8.2, 1.64, 27.05], [7.17, 3.64, 27.19], [4.51, 0.1, 26.91], [-2.38, 7.63, 29.17], [1.68, 2.09, 27.44], [4.16, 2.26, 27.17], [5.82, 0.48, 28.6], [-0.96, 6.53, 40.7], [1.97, 4.46, 40.45], [-0.85, 3.34, 40.82], [1.85, 1.43, 40.83], [0.51, 2.39, 38.08], [6.37, 4.46, 38.07], [3.51, 3.37, 38.0], [0.44, 5.54, 38.0], [-0.96, 6.53, 35.36], [1.97, 4.46, 35.36], [-0.91, 3.39, 35.36], [1.93, 1.38, 35.36], [0.58, 2.67, 32.75], [6.29, 4.49, 32.82], [3.66, 3.22, 32.5], [-0.07, 5.94, 31.87], [-0.6, 6.4, 28.21], [1.93, 4.45, 30.16], [-1.04, 3.57, 30.17], [1.69, 0.68, 30.26], [4.9, 2.39, 40.7], [7.83, 0.32, 40.45], [2.08, 7.49, 40.82], [4.78, 5.58, 40.83], [3.44, 6.53, 38.08], [3.44, 0.31, 38.07], [-2.35, 7.52, 38.0], [6.3, 1.4, 38.0], [4.9, 2.39, 35.36], [7.83, 0.31, 35.36], [2.02, 7.53, 35.36], [4.86, 5.53, 35.36], [3.21, 6.31, 32.79], [3.45, 0.35, 32.82], [-2.57, 7.68, 32.8], [6.4, 1.31, 32.33], [4.67, 2.56, 29.31], [7.81, 0.61, 28.71], [2.21, 7.59, 30.04], [5.37, 6.21, 30.2]], "relaxed_positions_A": [[4.8, 3.09, 7.4], [0.32, 7.02, 7.17], [0.9, 1.31, 7.18], [5.42, 1.06, 7.28], [7.55, 1.3, 7.48], [1.69, 5.52, 7.45], [5.0, 7.52, 7.47], [6.85, 3.38, 7.43], [3.66, 4.84, 7.35], [-1.68, 7.5, 7.62], [0.86, 4.15, 8.76], [3.6, 2.32, 8.92], [4.21, 0.16, 8.8], [6.55, 5.87, 9.05], [1.47, 2.08, 9.1], [4.42, 6.23, 9.04], [2.29, 6.6, 9.19], [-1.25, 4.02, 9.35], [-0.66, 1.9, 9.48], [2.13, 0.01, 9.45], [1.68, 5.04, 10.68], [5.02, 7.53, 10.74], [5.0, 0.76, 10.74], [3.89, 4.95, 10.76], [4.2, 2.84, 10.95], [-1.66, 6.98, 10.91], [6.28, 3.26, 11.01], [1.97, 2.92, 11.07], [-0.42, 5.16, 11.06], [7.11, 1.17, 11.17], [-0.69, 8.17, 12.37], [1.97, 6.18, 12.44], [4.2, 6.35, 12.46], [-0.43, 2.22, 12.63], [-1.47, 4.14, 12.7], [4.4, 0.0, 12.7], [6.29, 6.06, 12.76], [1.66, 1.93, 12.94], [3.89, 2.11, 12.96], [6.55, 0.11, 13.02], [-1.27, 7.11, 14.25], [6.29, 3.13, 14.33], [3.89, 5.39, 14.33], [-0.43, 5.05, 14.39], [1.66, 5.46, 14.49], [7.52, 1.31, 14.49], [1.97, 3.35, 14.59], [0.85, 7.53, 14.65], [0.85, 0.76, 14.65], [4.2, 3.25, 14.73], [3.78, 8.29, 15.96], [-2.24, 6.44, 16.02], [7.13, 4.28, 16.04], [3.62, 1.74, 16.22], [4.4, 6.22, 16.28], [1.47, 2.07, 16.28], [-0.69, 2.41, 16.35], [1.66, 8.15, 16.52], [2.24, 5.99, 16.54], [5.01, 4.15, 16.61], [7.52, 0.9, 17.84], [2.08, 3.39, 17.92], [-0.85, 4.9, 17.92], [0.96, 0.79, 17.98], [-1.66, 6.97, 18.08], [4.2, 2.83, 18.08], [0.43, 7.38, 18.18], [4.9, 7.04, 18.24], [5.43, 1.02, 18.24], [1.27, 5.32, 18.32], [5.17, 4.03, 19.55], [7.83, 2.04, 19.61], [1.27, 2.21, 19.63], [2.5, 6.37, 19.81], [4.4, 0.0, 19.87], [-1.47, 4.14, 19.87], [3.36, 1.92, 19.94], [4.59, 6.08, 20.11], [-1.97, 6.25, 20.13], [0.69, 4.26, 20.2], [4.59, 2.97, 21.43], [0.43, 7.27, 21.5], [0.96, 1.24, 21.51], [5.43, 0.9, 21.57], [7.52, 1.31, 21.67], [1.66, 5.46, 21.67], [4.9, 7.49, 21.77], [6.71, 3.39, 21.83], [3.78, 4.9, 21.83], [-1.66, 7.39, 21.91], [0.79, 4.2, 23.25], [3.62, 2.28, 23.2], [4.21, 0.12, 23.21], [6.55, 5.89, 23.41], [1.47, 2.11, 23.44], [4.36, 6.19, 23.49], [2.22, 6.54, 23.55], [-1.3, 4.02, 23.69], [-0.65, 1.81, 23.68], [2.09, 0.04, 23.74], [1.57, 5.07, 25.11], [5.0, 7.38, 25.27], [5.03, 0.71, 25.13], [3.79, 4.91, 25.15], [4.18, 2.83, 25.19], [-1.68, 7.09, 25.15], [6.33, 3.16, 25.23], [1.92, 2.86, 25.47], [-0.61, 5.27, 25.74], [7.14, 1.04, 25.32], [-0.62, 8.21, 26.7], [1.79, 6.17, 26.91], [4.08, 5.96, 27.07], [8.15, 1.69, 27.08], [7.08, 3.67, 27.13], [4.74, 0.1, 27.18], [-2.38, 7.71, 29.18], [1.64, 1.99, 27.41], [4.42, 2.52, 27.25], [6.77, 1.81, 29.96], [-0.86, 6.44, 40.78], [2.07, 4.36, 40.53], [-0.74, 3.25, 40.9], [1.96, 1.34, 40.91], [0.61, 2.29, 38.16], [6.47, 4.36, 38.15], [3.61, 3.28, 38.08], [0.54, 5.45, 38.08], [-0.85, 6.43, 35.45], [2.08, 4.36, 35.44], [-0.8, 3.29, 35.45], [2.03, 1.29, 35.45], [0.66, 2.5, 32.91], [6.37, 4.39, 32.9], [3.69, 3.17, 32.62], [0.05, 5.75, 32.08], [-0.55, 6.44, 28.07], [1.84, 4.28, 30.23], [-1.09, 3.53, 30.14], [1.68, 0.67, 30.26], [5.0, 2.29, 40.78], [7.93, 0.22, 40.53], [2.19, 7.39, 40.9], [4.89, 5.48, 40.91], [3.54, 6.44, 38.16], [3.54, 0.22, 38.15], [-2.25, 7.42, 38.08], [6.4, 1.31, 38.08], [5.01, 2.29, 35.45], [7.94, 0.22, 35.44], [2.13, 7.44, 35.45], [4.96, 5.43, 35.45], [3.35, 6.28, 32.8], [3.56, 0.25, 32.82], [-2.43, 7.55, 32.78], [6.55, 1.16, 31.89], [4.62, 2.58, 29.37], [7.73, 0.59, 28.67], [2.07, 7.44, 30.04], [5.29, 6.27, 30.02]], "largest_force_eV_per_A": 0.057}, "notes_on_the_results": {"warnings": ["The Fermi level has reached r²SCAN's own conduction band, whose carriers hold it back, so the barriers are less sure. The edges are read just behind the relaxed atoms.", "A negative barrier's size isn't reliable, since the edges were corrected after the charge had settled, and the k-mesh misses the band's extremum. It means that there is little or no barrier, and that the other is about the gap.", "The joined cell has rearranged, moving an atom of O in In₂O₃ by 3.1 Å and an atom of La in LaMg₃ by 2.0 Å, and another search could end elsewhere.", "The crystals have begun to react or mix, and the values include that. These atoms have lost at least half of their shortest bonds to their own crystal, and are bonded to the other: 2 O of In₂O₃ (from In to Mg)."]}, "run_times": ["structure search with the learned potential PET-MAD and D3 (160 atoms): 641 s on 16 vCPUs (AMD EPYC).", "r²SCAN+rVV10 potentials and edges of a bulk crystal in our DFT code (40 atoms): 42 s on 16 vCPUs (Intel Xeon).", "HSE06 band edges of a bulk crystal in our DFT code (40 atoms): 15 s on 60 vCPUs (AMD EPYC).", "r²SCAN+rVV10 relaxation of a slab in our DFT code, 3 runs (40 to 160 atoms): 33 to 365 s each on 16 vCPUs (AMD EPYC).", "r²SCAN+rVV10 single point of a slab in our DFT code, 3 runs (40 to 160 atoms): 51 to 277 s each on 16 vCPUs (AMD EPYC)."]}